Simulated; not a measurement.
{"material": "Pm-3m YbIn(110) on I-4 ZnGa₂Se₄(100)", "family": "metals on semiconductors and insulators", "design": {"substrate": "ZnGa2Se4", "film": "YbIn", "fit": 1}, "method": "One abrupt interface between two stoichiometric slabs in vacuum, at 0 K, with the film strained to the substrate. Indices are on the axes of each space group's standard setting. Each crystal was relaxed beforehand in r²SCAN+rVV10 in VASP. The learned potential PET-MAD ranked its faces and endings, and with D3 chose the arrangement, and but for magnetic metals and some other magnets set the film's thinning and inner displacements and each slab's far face, which DFT holds as they are. r²SCAN+rVV10 in our DFT code (PAW, 480 eV, dipole correction) relaxed up to 6 Å on each side of the interface, and the same atoms of each slab alone, for up to three pairs of endings. The values are those of the pair with the highest work of separation less the cost of its two cuts, which is the potential's less what the bare slabs gain in DFT. Band edges are those of the unstrained bulk crystals in HSE06, plus any spin–orbit shift from r²SCAN in VASP, lined up by the atoms' potentials in each slab's middle, and followed to the interface along any field there.", "check_against_measurements": {"summary": "The barriers were compared with published measurements on 249 pairs, whatever face was measured and with a pair's two barriers related by its measured gap, and were 0.45 eV off for electrons and 0.53 for holes (root mean square), with the largest misses on wide gaps. Their differences between two substrates under one metal beat predicting none, though for electrons only narrowly without the gaps of over 5 eV, but those between two metals on one substrate didn't: they were 0.44 eV off against 0.38, though 70% of those measured at 0.2 eV or more had the right sign. The works were compared with those of 62 pairs, mostly from liquid drops on ceramics or glass and then raised by 28% (the median by which the solid metals' calculated surface energies exceed their liquids' measured surface tensions), and were 0.76 J/m² too high on average, most of all on nitrides, SiC and diamond, and their differences were worse than predicting none (1.04 against 0.54 J/m²). The dipole is unchecked. Where two metals' barriers were calculated to differ by 0.65 eV or more, the measured difference was typically a third of that, so a ranking of metals is the calculation's, and may not hold in real contacts. The 25 electron barriers that were calculated at 0.6 eV or less, with 1.5 eV or more for holes, were 0.5 eV too low on average. About a fifth of the library was added after this comparison: most of its magnets, ordered alloys and semimetals, every crystal of over 24 atoms, and those with Pr, Nd or a noble gas. Eleven electron barriers with those metals, seven of them Cr's, were then 0.77 eV off, or 0.43 without Cr on BN, which was 2.2 eV too low. Three more were stopped unfinished.", "properties": {"electron barrier": {"bar": "missed, with an error in a change of substrate of 0.63 eV, against a bar of 0.40 and 1.31 for predicting no change", "least_change_taken_as_resolved": "0.65 eV"}, "hole barrier": {"bar": "missed, with an error in a change of substrate of 0.80 eV, against a bar of 0.40 and 1.71 for predicting no change", "least_change_taken_as_resolved": "0.8 eV"}}, "failed": {"a barrier's change between two metals on one substrate": "an error of 0.44 eV, against a bar of 0.40 and 0.38 for predicting no change", "work of separation": "an error in a change of 1.04 J/m², against a bar of 0.45 and 0.54 for predicting no change"}}, "known_limit": "Against measurements of liquid metals on crystals with a gap, this method's works of separation did worse than predicting no change. They are those of ideal, clean faces, and can be many times the measured ones, above all on diamond, SiC and nitrides. Our DFT code often warns that a k-mesh, which is shifted off Γ, lacks the crystal's symmetry. For 107 bulk crystals with that warning, the HSE06 gaps were within 0.1 eV of VASP's. Its effect on the slabs is untested.", "warnings": ["Nothing tests how far the two crystals would react in time, or whether this interface could be grown. Other faces, endings or oxygen contents can give very different values."], "caution": "Some of these results are doubtful; see the notes after them.", "substrate": {"formula": "ZnGa2Se4", "space_group": "I-4", "lattice_lengths_A": [5.533, 5.533, 10.876], "face": "(100)", "cells_in_the_ending": 1, "outer_planes_before_relaxing": "Se₂, ZnGa₂ at 1.5 Å, Se₄ at 2.9 Å (the cut goes through a plane of Se₄, and leaves it partly filled, with Se₂)", "on_the_relaxed_bare_face": "each element's outermost atom lies at a depth of 0.0 Å for Se, 1.3 Å for Ga and 1.8 Å for Zn", "hse06_gap_eV": 2.43, "r2scan_rvv10_gap_without_spin_orbit_coupling_eV": 2.05, "spin_orbit_coupling_included": true, "bare_ionisation_energy_eV": 6.77, "bare_electron_affinity_eV": 4.34}, "film": {"formula": "YbIn", "space_group": "Pm-3m", "lattice_lengths_A": [3.741, 3.741, 3.741], "face": "(110)", "cells_in_the_ending": 1, "outer_planes_before_relaxing": "YbIn, YbIn at 2.6 Å", "on_the_relaxed_bare_face": "each element's outermost atom lies at a depth of 0.0 Å for Yb and 0.1 Å for In", "note": "The lattice lengths are the unstrained crystal's, and the bare levels the strained film's.", "bare_work_function_eV": 3.66}, "fit": "3 cells of YbIn(110) on 1 of ZnGa₂Se₄(100), with [1-10] along [010], in 60.2 Å² and 79 atoms; the film is strained by +4.6% and −3.1% in the plane and +0.8% along its normal", "values": {"electron_barrier_eV": 0.78, "hole_barrier_eV": 1.64, "work_of_separation_J_per_m2": 1.07, "shortest_distance_across_A": 2.78, "interface_dipole_eV": -1.47}, "standard_errors": {}, "definitions": {"electron_barrier_eV": "The substrate's conduction edge less the Fermi level.", "hole_barrier_eV": "The Fermi level less the substrate's valence edge.", "work_of_separation_J_per_m2": "The energy to part the interface into two relaxed slabs, with the film still strained.", "shortest_distance_across_A": "The shortest distance between an atom of the substrate and one of the film.", "interface_dipole_eV": "How far joining raises the film's levels against the substrate's, from where a common vacuum level puts them."}, "search": ["the learned potential PET-MAD, with D3's dispersion, relaxed 32 placings, and has a work of separation of 1.00 J/m² for this one", "ZnGa₂Se₄ ends, before relaxing and in one cell of its face, in Se₂, ZnGa₂ at 1.5 Å, Se₄ at 2.9 Å (the cut goes through a plane of Se₄, and leaves it partly filled, with Se₂)", "YbIn ends, before relaxing and in one cell of its face, in YbIn, YbIn at 2.6 Å", "the potential has no spin, and was given Ca in place of Yb"], "other_endings": [], "bonding": "shortest distance across 2.78 Å (In–Se, the film's atom first); contacts within 1.17 times their covalent radii and 0.7 Å of both atoms' shortest: In–Se 1.7 per nm² at 2.78 Å, Yb–Se 6.6 per nm² at 2.84–2.94 Å, Yb–Ga 1.7 per nm² at 3.19 Å", "structure": {"cell_A": [[5.533, 0.0, 0.0], [0.0, 10.876, 0.0], [0.0, 0.0, 46.08]], "symbols": "Se Se Zn Ga Ga Se Se Se Se Zn Ga Ga Se Se Se Se Zn Ga Ga Se Se Se Se Zn Ga Ga Se Se Se Se Zn Ga Ga Se Se Se Se Zn Ga Ga Se Se Se Se Zn Ga Ga Se Se Yb In Yb In Yb In Yb In Yb In Yb In Yb In Yb In Yb In Yb In Yb In Yb In Yb In Yb In Yb In", "substrate_atoms": 49, "positions_from_the_learned_potential_A": [[1.45, 1.27, 6.68], [4.11, 4.16, 6.78], [0.33, 0.43, 8.52], [5.2, 5.01, 8.61], [2.74, 2.65, 8.03], [4.11, 6.92, 9.55], [1.46, 9.43, 9.59], [1.4, 3.94, 9.74], [4.12, 1.5, 9.75], [2.76, 5.48, 11.06], [2.79, 10.86, 11.04], [0.01, 8.17, 11.06], [1.34, 1.43, 12.36], [4.23, 4.01, 12.39], [4.06, 9.43, 12.5], [1.44, 6.89, 12.53], [0.0, 0.0, 13.83], [0.0, 5.44, 13.83], [2.77, 2.72, 13.83], [4.1, 6.89, 15.12], [1.47, 9.43, 15.16], [1.29, 3.99, 15.26], [4.2, 1.45, 15.3], [2.77, 5.44, 16.59], [2.77, 0.0, 16.59], [0.0, 8.16, 16.59], [1.33, 1.45, 17.89], [4.24, 3.99, 17.92], [4.06, 9.43, 18.03], [1.44, 6.89, 18.06], [0.0, 0.0, 19.36], [0.0, 5.44, 19.36], [2.77, 2.72, 19.36], [4.1, 6.87, 20.69], [1.45, 9.39, 20.67], [1.31, 4.01, 20.8], [4.21, 1.42, 20.84], [2.75, 5.44, 22.2], [2.78, 10.8, 22.05], [0.05, 8.07, 22.15], [1.42, 1.51, 23.3], [4.34, 4.05, 23.44], [4.04, 9.35, 23.59], [1.4, 6.88, 23.7], [5.33, 0.26, 24.41], [5.07, 5.83, 25.21], [2.87, 2.8, 24.78], [1.65, 4.29, 26.26], [4.12, 1.25, 26.21], [2.67, 9.96, 39.4], [5.43, 0.89, 39.35], [5.43, 9.96, 36.57], [2.66, 0.9, 36.64], [2.66, 9.96, 33.85], [5.43, 0.9, 33.85], [5.24, 9.91, 31.23], [2.54, 0.81, 31.02], [3.15, 10.02, 27.95], [0.4, 0.81, 28.74], [2.67, 2.71, 39.4], [5.43, 4.52, 39.35], [5.43, 2.71, 36.57], [2.66, 4.52, 36.64], [2.66, 2.71, 33.85], [5.43, 4.52, 33.85], [5.26, 2.7, 31.23], [2.4, 4.64, 30.95], [2.99, 2.74, 28.33], [0.18, 4.47, 28.65], [2.67, 6.33, 39.4], [5.43, 8.15, 39.35], [5.43, 6.33, 36.57], [2.66, 8.15, 36.64], [2.66, 6.34, 33.85], [5.43, 8.15, 33.85], [5.18, 6.38, 31.12], [2.43, 8.14, 30.79], [3.13, 6.37, 27.6], [0.41, 8.25, 28.45]], "relaxed_positions_A": [[1.45, 1.27, 6.68], [4.11, 4.16, 6.78], [0.33, 0.43, 8.52], [5.2, 5.01, 8.61], [2.74, 2.65, 8.03], [4.11, 6.92, 9.55], [1.46, 9.43, 9.59], [1.4, 3.94, 9.74], [4.12, 1.5, 9.75], [2.76, 5.48, 11.06], [2.79, 10.86, 11.04], [0.01, 8.17, 11.06], [1.34, 1.43, 12.36], [4.23, 4.01, 12.39], [4.06, 9.43, 12.5], [1.44, 6.89, 12.53], [0.0, 0.0, 13.83], [0.0, 5.44, 13.83], [2.77, 2.72, 13.83], [4.1, 6.89, 15.12], [1.47, 9.43, 15.16], [1.29, 3.99, 15.26], [4.2, 1.45, 15.3], [2.77, 5.44, 16.59], [2.77, 0.0, 16.59], [0.0, 8.16, 16.59], [1.33, 1.45, 17.89], [4.24, 3.99, 17.92], [4.06, 9.43, 18.03], [1.44, 6.89, 18.06], [0.0, 0.0, 19.36], [0.0, 5.44, 19.36], [2.77, 2.72, 19.36], [4.09, 6.87, 20.68], [1.45, 9.39, 20.67], [1.31, 4.01, 20.8], [4.21, 1.43, 20.84], [2.75, 5.44, 22.22], [2.78, 10.8, 22.07], [0.06, 8.07, 22.14], [1.39, 1.5, 23.3], [4.36, 4.07, 23.47], [4.05, 9.34, 23.57], [1.37, 6.86, 23.7], [5.36, 0.22, 24.48], [4.99, 5.88, 25.26], [2.85, 2.8, 24.76], [1.75, 4.37, 26.26], [3.99, 1.16, 26.19], [2.82, 9.97, 39.19], [5.58, 0.91, 39.13], [5.58, 9.97, 36.36], [2.81, 0.91, 36.43], [2.81, 9.97, 33.64], [5.58, 0.91, 33.64], [5.27, 9.94, 31.03], [2.54, 0.88, 30.97], [3.09, 10.02, 28.14], [0.38, 0.92, 28.59], [2.82, 2.72, 39.19], [5.58, 4.53, 39.13], [5.58, 2.72, 36.36], [2.81, 4.53, 36.43], [2.81, 2.72, 33.64], [5.58, 4.54, 33.64], [5.28, 2.71, 31.08], [2.45, 4.61, 30.89], [2.99, 2.74, 28.33], [0.17, 4.46, 28.55], [2.82, 6.34, 39.19], [5.58, 8.16, 39.13], [5.58, 6.35, 36.36], [2.81, 8.16, 36.43], [2.81, 6.35, 33.64], [5.58, 8.16, 33.64], [5.23, 6.38, 30.96], [2.46, 8.14, 30.83], [3.14, 6.39, 27.81], [0.38, 8.2, 28.28]], "largest_force_eV_per_A": 0.029}, "notes_on_the_results": {"warnings": ["ZnGa₂Se₄'s bare levels, and so the dipole, are those of its partly filled plane, and may be far from a real surface's. So may the line-up, where the crystals hardly bond."]}, "run_times": ["structure search with the learned potential PET-MAD and D3 (79 atoms): 123 s on 16 vCPUs (Intel Xeon).", "r²SCAN+rVV10 potentials and edges of a bulk crystal in our DFT code (7 atoms): 11 s on 16 vCPUs (AMD EPYC).", "HSE06 band edges of a bulk crystal in our DFT code (7 atoms): 11 s on 16 vCPUs (AMD EPYC).", "r²SCAN+rVV10 relaxation of a slab in our DFT code, 2 runs (30 to 79 atoms): 486 to 1,288 s each on 16 vCPUs (AMD EPYC, Intel Xeon).", "r²SCAN+rVV10 single point of a slab in our DFT code, 2 runs (30 to 79 atoms): 138 to 1,360 s each on 16 vCPUs (AMD EPYC).", "r²SCAN+rVV10 relaxation of a slab in our DFT code (49 atoms): 57 s on 16 vCPUs (AMD EPYC).", "r²SCAN+rVV10 single point of a slab in our DFT code (49 atoms): 82 s on 16 vCPUs (AMD EPYC)."]}